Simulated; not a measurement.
{"formula": "ScZn3P3", "space_group": "P6_3/mmc", "property": "band gap", "method": {"name": "HSE06, without phonons or spin–orbit coupling, but for the values that name the coupling", "program": "dft"}, "structure": {"cell": {"a": 3.906, "c": 19.37}, "sites": [["Sc", "2a", 0, 0, 0], ["Zn", "2c", "1/3", "2/3", 0.25], ["Zn", "4f", "1/3", "2/3", 0.6263], ["P", "2d", "1/3", "2/3", 0.75], ["P", "4f", "1/3", "2/3", 0.079]], "relaxed_in": "r²SCAN", "starting_structure": "a guess, made by putting other elements into another crystal's structure, and relaxing or resizing it with learned potentials"}, "values": {"band_gap_eV": 0.76, "gap_type": "indirect", "valence_top_at": "Γ", "conduction_bottom_at": "M", "least_direct_gap_eV": 1.39, "least_direct_gap_at": "Γ", "band_gap_with_spin_orbit_eV": 0.74}, "ground_state": {"method": "r²SCAN", "program": "dft", "energy_above_hull_meV_per_atom": 16, "band_gap_eV": 0.32, "magnetic_order": "none"}, "notes_on_the_results": {"notes": ["The gap with spin–orbit coupling is HSE06's, less the 0.02 eV that the coupling takes from the gap in r²SCAN on this structure."], "on_the_method": {"known_error": "In our tests on 27 semiconductors to which it gave under 1 eV, HSE06 missed the measured gap by 0.2 eV on average."}}, "run_times": {"this_property": ["HSE06 single point with band energies (14 atoms, 98 k-points, bands at 2 k-points): 30 s on 16 vCPUs (AMD EPYC).", "r²SCAN+SOC single point with band energies (14 atoms, 98 k-points, with a search for the band edges over many further k-points): 10 s on 16 vCPUs (AMD EPYC).", "Together these used 11 vCPU-minutes.", "Of these, the runs added for a study of the band edges with spin–orbit coupling (methods run: r²SCAN+SOC) used 2.7 vCPU-minutes.", "A calculation may also rest on runs that weren't added for it."]}}